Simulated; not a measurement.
{"film": "amorphous In–Ga–Zn oxide (In:Ga:Zn = 1:1:2)", "defect": "an added O₂ molecule", "method": "Plane-wave PAW DFT in our DFT code, at the one k-point (¼, ¼, ¼) and at the film's own fixed lattice. r²SCAN found the structures, with the middle of a smooth cutoff at 330 eV in the searches and then at 540 eV. HSE06, DD-PBE0 and HISS are single points at those structures, at 510 eV. DD-PBE0 has 1/ε∞ = 0.28 of exact exchange, by the film's calculated ε∞, and HISS is a double range-separated hybrid. An even number of electrons was relaxed without spin, and then tested for a lower magnetic state in r²SCAN, but not in the hybrids. \"HSE06, relaxed\" is no single point, but has each structure converged again in HSE06. At each charge DFT relaxed starting structures about the site. Where a first round of those gave a form of the wanted sort, with an even number of electrons, a learned potential proposed more. The lowest form of that sort was taken, which needn't be the lowest in the cell. Where hops were searched, it then settled, step by step, into any lower minimum that it reaches with its charge kept, either over less than 0.2 eV or, if that minimum is no hop away, by a way no higher than its lowest hop. The film wasn't annealed about it. The two added O stay bonded: as a molecule at 0, a superoxide at −1 and a peroxide at −2. Unlike other even forms, the molecule was relaxed with spin, as a triplet, and has to keep at least 1.4 of its spin of 2 on its own atoms. Two separate added O may lie lower, and so may the charge −4, as two oxide ions. The first starts lay within about 3.5 Å of the chosen O, and were followed wherever they relaxed to. No dispersion correction was added, which would lower a molecule's energy in the film. Its turning and rattling are treated as harmonic vibrations, which is crude in a wide void. A hop moves the defect by over 1.5 Å, or changes which anions are bonded to each other. It keeps its charge all the way, and in r²SCAN has a barrier back of at least 0.15 eV. Ways on which the charge leaves for a band weren't aimed at, and don't count. A hop may only cross the void that it's in, and leaving that can take several times as much, so the lowest doesn't show how mobile it is. It starts beside its cell's widest void, so the barriers to leaving that are probably higher than those between narrower places. Only the triplet's moves to other voids were aimed at, and at most sites only to those in which the molecule has at least 1.6 of its spin. That shuts out narrow voids, and any where it shares its spin with the film's O. A way counts if it keeps 1.4 at every minimum, though it may have less at a saddle. Splitting, or bonding to the film's O as a singlet, may be easier. A hop's barrier is r²SCAN's highest saddle over the start, with no zero-point energy or correction for images. Where it has several, those within 0.1 eV of that one were tested too, and some lower ones, as where its prefactor is large. Its rate adds the waiting time over any of them that lengthens the wait by a quarter or more in some method. An untested one may still be the slowest. A rate is along that one way, and counts no time in any minimum but the start. A hop's end may fall further. A single hop may be undone, so these aren't the activation energies of diffusion. Rates are from harmonic transition-state theory with quantum modes and no thermal expansion, times Skodje and Truhlar's tunnelling factor for a parabolic barrier. A prefactor is one saddle's rate divided by exp(−barrier/kT), so it includes the zero-point energy, which the barrier leaves out. Every method's rate has r²SCAN's prefactor, in which any other mode within 15 cm⁻¹ of zero counts as 15. A hop is a site's lowest of its sort in r²SCAN, even where the defect would sooner ionise. A site has no value where none of that sort was converged, and may have none where its search suggests a lower one, so those that have one needn't be typical. Nor has it one in a method in which the hop is shallow, with a filled level at its start or a counted saddle over the conduction edge or within 0.3 eV of it. Of a site's hops that end with the same sort of bonds among anions, only the lowest counts, and none does where a lower way was left unjoined. Two sites that lead to one form and hop count once. Each quantity is over the sites that have it in all the methods shown, if there are at least four, and a method that lacks over a fifth of its sites isn't shown. Any groups are by the metals about the defect's anion at the start.", "film's_making": "The film is modelled by 8 cubic, periodic and stoichiometric cells of 162 atoms, with no surface and no hydrogen of their own. A learned potential cooled each from a melt, at 30 K/ps from 1,900 to 700 K, at no pressure. Most compositions were cooled more slowly, but those like this one then tend to crystallise. r²SCAN relaxed the cells to zero pressure, though a cube keeps a shear stress of about 1 GPa, and aged them: it put a vacancy (neutral, and +2) or a proton at each O, or a hydride beside each metal atom, relaxed, undid that and relaxed again, and kept any form that was over 0.04 eV lower with no O–O or metal–metal bond. A wider search can still find lower ones. A sputtered or ALD film isn't made so, and its structure may differ.", "known_errors": {"hops": "At 14 sites of seven such defects in two compositions, r²SCAN's search was repeated with about twice the starts and paths. Two, of F and Cl in an O's place, found lower starts and hadn't ended. Of the others' 14 lowest barriers, eight stayed within 0.05 eV, and six fell, by 3 to 23%, so a lower hop is often missed. Converged again in cells four times as large, in r²SCAN at the lower cutoff, 13 barriers moved by 0.06 eV (root mean square; 4% of their mean), and one of them by about 20%. Another, which moves 26 atoms, didn't converge there. At the same structures, 94 r²SCAN barriers, none of them O₂'s, differed in VASP by 0.05 eV (root mean square; 4% of their mean), and the oxide ion's by 9%. Against the RPA at the same structures, 131 barriers of F, Cl, N₂ and the oxide ion differed by 8% in r²SCAN, 4% in HSE06, 5% in DD-PBE0 and 14% in HISS (root mean squares, over their mean of 1.3 eV). These defects' prefactors weren't tested, and nor was the harmonic approximation."}, "lab_check": {"hops": "We know of no measured barrier or rate that is surely this defect's, so these values are unchecked."}, "density_g/cm³": 5.67, "sites": "8 in 8 cells, each an O that was chosen beside its cell's widest void", "of_which_are_in_a_lower_form_of_their_cell,_to_which_the_defect_led,_and_needn't_be_typical": 1, "sites_at_which_a_hop_was_found,_by_charge": {"0": 7}, "the barrier of the lowest hop found at charge 0 (O₂ moves to another place), in eV": {"sites": 6, "mean": {"r²SCAN": 1.67, "HSE06": 1.85, "DD-PBE0": 1.86, "HISS": 1.96, "HSE06, relaxed": 1.83}, "standard_deviation": {"r²SCAN": 0.38, "HSE06": 0.43, "DD-PBE0": 0.44, "HISS": 0.5, "HSE06, relaxed": 0.43}, "least": {"r²SCAN": 1.11, "HSE06": 1.09, "DD-PBE0": 1.08, "HISS": 1.0, "HSE06, relaxed": 1.09}, "most": {"r²SCAN": 2.27, "HSE06": 2.41, "DD-PBE0": 2.4, "HISS": 2.4, "HSE06, relaxed": 2.41}, "note": "Those that have it needn't be typical. At 6 of them, in some method and with electrons at the conduction edge, the defect may sooner change its charge."}, "log10 of the rate per second of the lowest hop found at charge 0 (O₂ moves to another place), at 100 °C": {"sites": 6, "mean": {"r²SCAN": -10.5, "HSE06": -12.8, "DD-PBE0": -13.0, "HISS": -14.3, "HSE06, relaxed": -12.6}, "standard_deviation": {"r²SCAN": 5.7, "HSE06": 6.4, "DD-PBE0": 6.4, "HISS": 7.1, "HSE06, relaxed": 6.4}}, "log10 of the rate per second of the lowest hop found at charge 0 (O₂ moves to another place), at 250 °C": {"sites": 6, "mean": {"r²SCAN": -4.0, "HSE06": -5.6, "DD-PBE0": -5.8, "HISS": -6.7, "HSE06, relaxed": -5.5}, "standard_deviation": {"r²SCAN": 4.3, "HSE06": 4.7, "DD-PBE0": 4.7, "HISS": 5.2, "HSE06, relaxed": 4.7}}, "log10 of the rate per second of the lowest hop found at charge 0 (O₂ moves to another place), at 400 °C": {"sites": 6, "mean": {"r²SCAN": -0.4, "HSE06": -1.7, "DD-PBE0": -1.8, "HISS": -2.5, "HSE06, relaxed": -1.6}, "standard_deviation": {"r²SCAN": 3.5, "HSE06": 3.8, "DD-PBE0": 3.8, "HISS": 4.2, "HSE06, relaxed": 3.8}}}